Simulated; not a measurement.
{"material": "amorphous Si₇₃Al₂₀Ta₇ oxide", "family": "silicate, aluminate and oxynitride glasses", "design": {"Al": 20, "Mg": 0, "Sr": 0, "La": 0, "Y": 0, "Sc": 0, "Ta": 7, "Ti": 0, "nitrogen": 0}, "nominal_atomic_percent": {"Si": 24.87, "Al": 6.81, "Ta": 2.38, "O": 65.93}, "method": "One small cell of this glass, which a learned potential quenched from the melt. r²SCAN in the DFT code relaxed the atoms without spin, in a cell whose volume the potential had set, and HSE06 was run on the result. A gap lies between a cell's highest filled and lowest empty levels at Γ, so tail and defect states count. The formation energy is from the elements' crystals and O₂ and N₂ molecules, with no correction. The quench is many orders of magnitude faster than any real melt's, and the glass has no hydrogen or pores, so a deposited film may be denser or lighter. This composition may crystallise or unmix when it is really melted.", "check_against_measurements": "None of these values has been checked against measurements.", "atoms_in_the_cell": {"Al": 6, "O": 54, "Si": 20, "Ta": 2}, "shows_crystalline_order": false, "formation_energy_ev_per_atom": -2.965, "r2scan_gap_ev": 5.105, "hse06_gap_ev": 6.27, "relaxation": {"converged": true, "steps": 9, "energy_change_ev": -0.106, "largest_force_left_ev_per_angstrom": 0.011}, "structure_from_the_learned_potential": {"cubic_cell_side_angstrom": 10.725, "positions_angstrom": {"Al": [[6.587, 3.565, 4.173], [3.186, 2.259, 6.712], [5.924, 9.028, 5.95], [4.717, 8.541, 3.557], [2.246, 4.722, 6.179], [4.836, 4.549, 8.095]], "O": [[2.391, 2.682, 2.161], [2.814, 7.155, 0.275], [10.645, 4.339, 9.455], [7.312, 9.313, 0.391], [7.616, 8.884, 6.16], [7.236, 6.672, 1.407], [5.615, 3.011, 8.385], [10.654, 7.612, 2.219], [5.33, 7.56, 4.991], [0.82, 5.428, 1.01], [8.984, 4.95, 0.598], [4.81, 9.396, 7.189], [9.469, 7.683, 4.69], [3.178, 7.777, 3.324], [7.109, 3.204, 10.465], [5.485, 4.913, 4.374], [1.622, 8.481, 5.188], [2.865, 1.609, 8.237], [3.553, 3.96, 7.029], [0.079, 6.968, 9.641], [3.478, 7.628, 8.551], [9.343, 0.176, 0.039], [6.041, 1.934, 3.966], [5.399, 7.575, 10.454], [0.681, 9.188, 0.31], [9.083, 5.666, 3.126], [5.258, 10.014, 4.521], [3.988, 1.389, 5.485], [10.661, 3.008, 1.138], [9.325, 7.191, 7.342], [4.28, 5.36, 9.522], [1.701, 3.021, 5.804], [5.641, 8.554, 2.178], [7.246, 3.944, 2.314], [1.136, 0.466, 5.473], [1.094, 0.714, 9.873], [3.425, 1.36, 0.186], [0.281, 2.313, 3.708], [5.423, 5.747, 6.92], [7.775, 3.474, 5.386], [9.946, 2.201, 6.135], [1.152, 5.681, 7.076], [10.249, 9.436, 6.465], [8.087, 2.442, 7.935], [4.02, 0.763, 2.81], [0.917, 6.221, 4.127], [9.297, 4.573, 7.156], [3.457, 10.078, 9.426], [7.27, 1.211, 1.387], [6.984, 0.79, 9.574], [2.091, 9.575, 7.36], [0.65, 0.627, 1.748], [5.069, 2.817, 1.512], [3.192, 6.044, 5.282]], "Si": [[3.73, 1.893, 1.658], [6.661, 2.728, 1.222], [4.961, 5.993, 5.422], [6.916, 2.36, 9.044], [3.505, 9.175, 8.083], [2.701, 0.784, 9.583], [4.851, 0.906, 4.236], [10.495, 4.398, 0.338], [6.411, 8.031, 0.902], [10.19, 6.804, 3.546], [9.11, 8.297, 6.166], [2.203, 7.195, 4.436], [0.209, 0.001, 0.303], [0.835, 2.175, 2.193], [8.72, 3.161, 6.624], [4.024, 6.892, 9.904], [1.074, 9.692, 6.13], [0.53, 1.968, 5.257], [7.721, 0.155, 0.174], [8.106, 5.385, 1.855]], "Ta": [[0.949, 7.322, 0.548], [10.382, 5.775, 8.12]]}}, "structure_relaxed_by_dft": {"cubic_cell_side_angstrom": 10.725, "positions_angstrom": {"Al": [[6.576, 3.567, 4.201], [3.176, 2.223, 6.705], [5.905, 9.03, 5.947], [4.686, 8.523, 3.542], [2.236, 4.708, 6.218], [4.848, 4.527, 8.086]], "O": [[2.387, 2.679, 2.146], [2.851, 7.151, 0.257], [10.576, 4.36, 9.46], [7.297, 9.323, 0.395], [7.601, 8.88, 6.158], [7.247, 6.691, 1.43], [5.649, 2.997, 8.356], [10.643, 7.579, 2.208], [5.305, 7.556, 4.987], [0.831, 5.426, 0.977], [8.983, 4.963, 0.625], [4.781, 9.439, 7.161], [9.467, 7.699, 4.685], [3.141, 7.756, 3.317], [7.083, 3.225, 10.483], [5.462, 4.909, 4.374], [1.605, 8.484, 5.191], [2.856, 1.598, 8.237], [3.576, 3.928, 6.994], [0.133, 6.973, 9.644], [3.519, 7.63, 8.528], [9.344, 0.184, 0.072], [6.044, 1.934, 3.984], [5.437, 7.55, 10.419], [0.688, 9.188, 0.327], [9.054, 5.664, 3.167], [5.25, 10.005, 4.494], [3.966, 1.373, 5.457], [10.649, 3.002, 1.135], [9.347, 7.182, 7.322], [4.293, 5.344, 9.51], [1.658, 3.016, 5.835], [5.59, 8.542, 2.148], [7.237, 3.946, 2.34], [1.151, 0.469, 5.482], [1.092, 0.712, 9.885], [3.443, 1.373, 0.165], [0.291, 2.319, 3.701], [5.419, 5.754, 6.928], [7.711, 3.513, 5.469], [9.875, 2.116, 6.07], [1.252, 5.729, 7.183], [10.225, 9.458, 6.458], [8.166, 2.551, 8.003], [4.028, 0.767, 2.784], [0.891, 6.208, 4.154], [9.505, 4.532, 7.032], [3.451, 10.068, 9.435], [7.249, 1.214, 1.381], [7.024, 0.812, 9.561], [2.07, 9.579, 7.382], [0.661, 0.629, 1.753], [5.059, 2.837, 1.517], [3.168, 6.033, 5.298]], "Si": [[3.727, 1.901, 1.641], [6.65, 2.732, 1.233], [4.955, 5.992, 5.432], [6.951, 2.385, 9.056], [3.496, 9.183, 8.083], [2.694, 0.772, 9.584], [4.842, 0.899, 4.21], [10.488, 4.404, 0.347], [6.404, 8.032, 0.896], [10.173, 6.81, 3.54], [9.102, 8.303, 6.165], [2.176, 7.182, 4.447], [0.212, 10.719, 0.315], [0.835, 2.175, 2.183], [8.749, 3.164, 6.621], [4.049, 6.881, 9.877], [1.062, 9.692, 6.14], [0.511, 1.95, 5.253], [7.723, 0.159, 0.172], [8.103, 5.397, 1.877]], "Ta": [[0.988, 7.317, 0.534], [10.407, 5.783, 8.117]]}}, "run_times": ["a learned potential's quench at 7 K/ps in LAMMPS, 4 melts to a run, 4 runs (399 to 402 atoms): 4,090 to 4,107 s each on 4 vCPUs (AMD EPYC).", "a learned potential's quench of 6 small cells in LAMMPS (82 atoms): 162 s on 4 vCPUs (Intel Xeon).", "r²SCAN relaxation, 6 runs (77 to 82 atoms): 25 to 90 s each on 16 vCPUs (AMD EPYC, Intel Xeon).", "r²SCAN single point, 6 runs (77 to 82 atoms): 6 to 22 s each on 16 vCPUs (AMD EPYC, Intel Xeon).", "HSE06 single point, 6 runs (77 to 82 atoms): 11 to 24 s each on 16 vCPUs (AMD EPYC, Intel Xeon)."]}